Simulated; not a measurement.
{"title": "Ordered monolayers of R–Si(OH)₃ (R = 12,12,12-trifluorododecyl) on α-cristobalite SiO₂(101) with 4.9 single silanols per nm²", "method": "Plane-wave PAW DFT in VASP 6.6.1, at 0 K with no vibrations. rev-vdW-DF2 relaxed the structures, and r²SCAN+rVV10, optB88-vdW and BEEF-vdW are single points on those. The three vdW-DFs use VASP's recommended PAW datasets at 500 eV, and r²SCAN+rVV10 harder ones at 600 eV. The single points have real-space projectors, a dipole correction and on a metal a finer mesh of k-points than the relaxations. Smearing is Gaussian, of 0.15 eV on a metal and otherwise 0.03, and energies are extrapolated to none. At each density, rigid molecules with extended chains were packed from random starts, the learned potential PET-MAD-S with D3 relaxed and varied the best of those, and DFT relaxed the lowest few. The free molecule is the lowest of up to four conformers, with its chain extended.", "known_errors": "This kind of calculation missed our marks against measured monolayers, each of which was compared at its measured density, or else at the one with the lowest energy per molecule. For 33 layers the change of work function was off by 0.5 to 0.6 eV (69 to 87%, by the functional), mostly too negative, which is about as poor as guessing one value. Only 8 of those were measured from a clean face, and there rev-vdW-DF2 was off by 0.4 eV (56%). The tilts of 22 were off by 23° (109%), mostly too large. The thicknesses of 13 were off by 18%, and the densities of 18 by 19%, both mostly too small. The energies are unchecked. A second, harder search of 55 random layers found a packing over 0.1 eV lower for 3 of them, by up to 0.3 eV (16%). It moved their changes of work function, which depend strongly on the packing, by about 0.14 eV (12%) on average, and by up to 1.6 eV. Finer k-points moved 16 layers' energies by at most 0.02 eV (0.3% on average). The layer is a perfect crystal with at most three molecules in its cell, on a flat face. So small a cell can space the heads unevenly, which overstates a layer's crowding. A real layer has disordered chains, domains and pinholes, and may rebuild the face, as thiolates do on Cu, Ag and Au by binding adatoms. The search started from the stated form of the head, with acidic protons free to move, so another form may be lower. No barrier to forming the layer, or to its falling apart, was calculated. The energies leave out the entropy that a gas loses on binding, and any solvent, so they don't by themselves say which density forms. Its silanols aren't condensed with each other, as a real silane layer's partly are.", "face": {"name": "α-cristobalite SiO₂(101) with 4.9 single silanols per nm²", "made": "The slab was cut from the bulk crystal, with two sheets of tetrahedra. Its lowest layers are held at the bulk's places, and their cut bonds are capped with H. Its top was annealed with the learned potential PET-MAD-S 1.6, and r²SCAN+rVV10 then chose among several forms. It keeps the lattice constants of r²SCAN+rVV10, and was relaxed again in each layer's own cell."}, "molecule": {"formula": "C₁₂H₂₅F₃O₃Si", "smiles": "O[Si](O)(O)CCCCCCCCCCCC(F)(F)F", "R": "12,12,12-trifluorododecyl"}, "equation": "O–H* + R–Si(OH)₃ → O–Si(OH)₂R* + H₂O", "notation": "* marks what is on the face, and a negative energy is downhill from the clean face and the gas. A tilt is from the face's normal, and the thickness runs from the clean face's highest atom to each molecule's highest, both other than H, and is averaged over the cell's molecules. The change of work function is that of the vacuum level over the face, against that under the slab. It leaves out band bending.", "layers": [{"molecules_per_nm²": 4.9, "area_per_molecule_Å²": 20.4, "molecules_in_the_cell": 2, "k_points": "4×2", "energy_of_the_equation_per_molecule_eV": {"rev-vdW-DF2": -1.56, "r²SCAN+rVV10": -1.68, "optB88-vdW": -2.14, "BEEF-vdW": -1.18}, "energy_per_area_in_rev-vdW-DF2_eV_per_nm²": -7.7, "change_of_work_function_eV": {"rev-vdW-DF2": 2.08, "r²SCAN+rVV10": 2.13, "optB88-vdW": 2.1, "BEEF-vdW": 2.1}, "tilt_of_each_tail_degrees": [28, 31], "thickness_Å": 16.2, "gauche_bonds_within_the_cell's_tails": 0, "each_molecule's_bonds_to_the_face_Å": ["Si–O 1.67", "Si–O 1.65"], "packings_relaxed_with_the_potential": 80, "DFT's_other_packings_above_it_eV_per_molecule": [0.02, 0.04]}, {"molecules_per_nm²": 2.45, "area_per_molecule_Å²": 40.8, "molecules_in_the_cell": 1, "k_points": "4×2", "energy_of_the_equation_per_molecule_eV": {"rev-vdW-DF2": -1.63, "r²SCAN+rVV10": -1.64, "optB88-vdW": -2.13, "BEEF-vdW": -1.51}, "energy_per_area_in_rev-vdW-DF2_eV_per_nm²": -4.0, "change_of_work_function_eV": {"rev-vdW-DF2": 0.36, "r²SCAN+rVV10": 0.39, "optB88-vdW": 0.36, "BEEF-vdW": 0.36}, "tilt_of_each_tail_degrees": [61], "thickness_Å": 10.1, "gauche_bonds_within_the_cell's_tails": 0, "each_molecule's_bonds_to_the_face_Å": ["Si–O 1.66"], "packings_relaxed_with_the_potential": 80, "DFT's_other_packings_above_it_eV_per_molecule": [0.04, 0.18]}], "between_the_densities": {"molecules_per_nm²_with_the_lowest_energy_per_molecule": {"rev-vdW-DF2": 2.45, "r²SCAN+rVV10": 4.9, "optB88-vdW": 4.9, "BEEF-vdW": 2.45}, "one_density_is_within_0.05_eV_of_the_lowest_in_every_method": true, "energy_of_each_added_molecule_eV": {"from 2.45 to 4.90 per nm²": {"rev-vdW-DF2": -1.5, "r²SCAN+rVV10": -1.7, "optB88-vdW": -2.1, "BEEF-vdW": -0.8}}, "note": "An added molecule's energy is a small difference between two layers, which magnifies their errors several times."}, "structure_of_one_layer": {"molecules_per_nm²": 4.9, "cell_Å": [[3.727, -3.173, 0.0], [5.402, 6.346, 0.0], [0.0, 0.0, 48.0]], "atoms_Å": ["O 5.86 1.10 2.33 held", "Si 6.59 2.54 2.35 held", "H 7.08 2.81 1.00 held", "O 5.54 3.69 2.77 held", "Si 2.25 0.29 2.84 held", "H 1.73 0.18 1.47 held", "O 3.73 -0.36 2.90 held", "O 2.38 1.84 3.29 held", "Si 5.23 0.02 3.35 held", "O 7.81 2.58 3.41 held", "Si 5.38 4.89 3.86", "O 1.29 -0.49 3.90", "O 5.24 0.60 4.87", "O 5.20 4.31 5.36", "O 4.10 -0.84 6.83", "Si 4.82 0.55 6.43", "O 3.80 1.78 6.72", "Si 5.95 4.55 6.79", "O 7.42 3.87 6.80", "O 0.73 -0.23 7.18", "Si 3.46 -2.16 7.51", "O 6.14 0.74 7.37", "Si 3.64 2.96 7.84", "O 5.02 3.84 7.92", "O 3.27 -1.98 9.13", "O 3.43 2.31 9.30", "Si 2.17 -2.45 10.30", "O 0.86 -1.44 10.23", "O 1.73 -3.99 9.89", "C 2.86 -2.32 12.02", "C 1.76 -2.60 13.05", "C 2.27 -2.85 14.48", "C 1.12 -3.19 15.42", "C 1.54 -3.74 16.79", "C 0.33 -4.15 17.64", "C 0.71 -4.76 18.99", "C -0.51 -5.15 19.83", "C -0.12 -5.72 21.20", "C -1.32 -6.09 22.07", "C -0.89 -6.58 23.45", "C -2.04 -7.01 24.32", "F -2.78 -8.01 23.73", "F -1.63 -7.47 25.53", "F -2.92 -5.98 24.56", "H 0.13 -1.68 9.61", "H 0.85 -4.37 10.10", "H 3.67 -3.06 12.12", "H 3.30 -1.32 12.19", "H 1.19 -3.50 12.75", "H 1.03 -1.77 13.06", "H 2.82 -1.96 14.84", "H 3.00 -3.68 14.46", "H 0.48 -2.30 15.57", "H 0.47 -3.94 14.93", "H 2.14 -2.99 17.33", "H 2.19 -4.62 16.64", "H -0.29 -4.87 17.07", "H -0.31 -3.26 17.81", "H 1.34 -5.65 18.82", "H 1.33 -4.04 19.56", "H -1.16 -4.27 19.98", "H -1.12 -5.89 19.28", "H 0.51 -6.62 21.05", "H 0.51 -4.99 21.73", "H -1.93 -6.87 21.56", "H -1.98 -5.21 22.18", "H -0.22 -7.45 23.36", "H -0.34 -5.80 24.00", "Si 2.66 2.31 10.76", "O 1.44 3.43 10.69", "O 2.22 0.76 11.05", "C 3.79 2.89 12.11", "C 3.14 3.06 13.49", "C 2.83 1.74 14.21", "C 2.27 1.97 15.61", "C 2.03 0.69 16.41", "C 1.47 0.95 17.80", "C 1.26 -0.32 18.62", "C 0.67 -0.06 20.01", "C 0.45 -1.34 20.82", "C -0.15 -1.07 22.19", "C -0.39 -2.36 22.98", "C -0.91 -2.13 24.38", "F -2.08 -1.41 24.38", "F -1.19 -3.32 25.00", "F -0.03 -1.46 25.16", "H 0.54 3.21 10.38", "H 1.56 0.24 10.54", "H 4.63 2.18 12.18", "H 4.22 3.85 11.77", "H 2.20 3.64 13.40", "H 3.81 3.66 14.14", "H 3.77 1.15 14.28", "H 2.13 1.13 13.62", "H 2.96 2.63 16.18", "H 1.31 2.53 15.53", "H 2.99 0.13 16.49", "H 1.35 0.03 15.85", "H 0.51 1.49 17.71", "H 2.15 1.63 18.35", "H 0.59 -1.01 18.06", "H 2.22 -0.86 18.73", "H 1.34 0.62 20.57", "H -0.30 0.47 19.90", "H -0.20 -2.03 20.25", "H 1.42 -1.87 20.94", "H -1.11 -0.53 22.07", "H 0.51 -0.41 22.77", "H -1.12 -3.00 22.46", "H 0.55 -2.93 23.08"]}, "run_times": ["rev-vdW-DF2 relaxation of a molecule in VASP, with the learned potential PET-MAD-S choosing the steps, 2 runs (44 atoms): 389 to 643 s each on 32 vCPUs (AMD EPYC, Intel Xeon).", "single points of a molecule in VASP, in rev-vdW-DF2, optB88-vdW, BEEF-vdW (44 atoms): 743 s on 32 vCPUs (Intel Xeon).", "single points of a molecule in VASP, in r²SCAN+rVV10 (44 atoms): 457 s on 32 vCPUs (AMD EPYC).", "rev-vdW-DF2 relaxation of a molecule in VASP, with the learned potential PET-MAD-S choosing the steps (3 atoms): 206 s on 8 vCPUs (AMD EPYC).", "single points of a molecule in VASP, in rev-vdW-DF2, optB88-vdW, BEEF-vdW (3 atoms): 410 s on 8 vCPUs (AMD EPYC).", "single points of a molecule in VASP, in r²SCAN+rVV10 (3 atoms): 295 s on 8 vCPUs (AMD EPYC).", "search over packings with the learned potential PET-MAD-S and D3 (110 atoms): 886 s on 32 vCPUs (AMD EPYC).", "rev-vdW-DF2 relaxation in VASP, with the learned potential PET-MAD-S choosing the steps, 6 runs (69 to 110 atoms): 751 to 1,036 s each on 32 vCPUs (AMD EPYC, Intel Xeon).", "rev-vdW-DF2 relaxation in VASP, with the learned potential PET-MAD-S choosing the steps, 3 runs (28 atoms): 621 to 1,316 s each on 16 vCPUs (AMD EPYC).", "single points in VASP, in rev-vdW-DF2, optB88-vdW, BEEF-vdW, 2 runs (69 to 110 atoms): 625 to 703 s each on 32 vCPUs (Intel Xeon).", "single points in VASP, in r²SCAN+rVV10, 3 runs (28 to 110 atoms): 439 to 1,337 s each on 32 vCPUs (AMD EPYC).", "single points in VASP, in rev-vdW-DF2, with spin, 2 runs (69 to 110 atoms): 600 to 624 s each on 32 vCPUs (AMD EPYC, Intel Xeon).", "single points in VASP, in rev-vdW-DF2, optB88-vdW, BEEF-vdW (28 atoms): 618 s on 16 vCPUs (AMD EPYC).", "search over packings with the learned potential PET-MAD-S and D3 (69 atoms): 627 s on 16 vCPUs (AMD EPYC)."]}